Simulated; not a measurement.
{"series": "The slip by 1/6[1 1 -2] on (1 1 1) in L1₂ Cu3Au, by biaxial strain", "what_changes": "the biaxial strain", "about": "These values are gathered from the members' own records, and the series may have further members that aren't given here. A pair of members is compared in the methods that have both. The methods disagree on it if two put it in opposite orders, each by more than any stated margin, and it's otherwise too close to tell if one is within that margin. Signs are counted likewise. A percentage is null where the mean size is within the margin. Agreement between methods doesn't show that they're right.", "quantities": [{"quantity": "the highest energy on the straight path, in mJ/m²", "methods_and_checks": [{"for": ["−2% of biaxial strain", "+2% of biaxial strain"], "about": "r²SCAN relaxed a member in the DFT code, with plane waves and PAW, and any other functional is a single point on that structure, scaled to its own volume but for HSE06 and TASK. The strain lies in the fault's plane, and the crystal is free along the normal. The energy of slip hasn't been checked against measurements. The effect of strain or of carriers hasn't been checked against measurements."}, {"for": ["none"], "about": "r²SCAN relaxed a member in the DFT code, with plane waves and PAW, and any other functional is a single point on that structure, scaled to its own volume but for HSE06 and TASK. The energy of slip hasn't been checked against measurements."}], "members": [{"member": "−2% of biaxial strain", "r2SCAN": 171.0, "PBEsol": 172.0, "RPBE": 139.0, "LDA": 181.0}, {"member": "none", "r2SCAN": 197.0, "PBEsol": 201.0, "RPBE": 159.0, "LDA": 214.0}, {"member": "+2% of biaxial strain", "r2SCAN": 221.0, "PBEsol": 228.0, "RPBE": 175.0, "LDA": 246.0}], "agreement": {"margin": 5.0, "all methods": {"on_each_member's_sign": {"agree": 3, "disagree": 0}, "on_each_pair's_order": {"agree": 3, "disagree": 0}}, "PBEsol against r2SCAN": {"on_each_member's_sign": {"agree": 3, "disagree": 0}, "on_each_pair's_order": {"agree": 3, "disagree": 0}, "mean_difference": 4.0, "mean_absolute_difference_as_percent_of_the_mean_size": 2.0, "mean_absolute_difference_in_changes_between_members_as_percent_of_their_mean_size": 12.0}, "RPBE against r2SCAN": {"on_each_member's_sign": {"agree": 3, "disagree": 0}, "on_each_pair's_order": {"agree": 3, "disagree": 0}, "mean_difference": -38.7, "mean_absolute_difference_as_percent_of_the_mean_size": 19.7, "mean_absolute_difference_in_changes_between_members_as_percent_of_their_mean_size": 28.0}, "LDA against r2SCAN": {"on_each_member's_sign": {"agree": 3, "disagree": 0}, "on_each_pair's_order": {"agree": 3, "disagree": 0}, "mean_difference": 17.3, "mean_absolute_difference_as_percent_of_the_mean_size": 8.8, "mean_absolute_difference_in_changes_between_members_as_percent_of_their_mean_size": 30.0}}}]}